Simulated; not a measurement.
{"formula": "La2Pt4In3Ge", "space_group": "P-4m2", "property": "orbital make-up of the electronic states", "method": {"name": "r²SCAN, with Löwdin's projections of the states", "program": "our DFT code", "known_error": "In our tests on 61 crystals, our DFT code and VASP agreed within 0.05 eV on a centre and 1 point on a share nine times in ten, but another choice of orbitals often changes a share by 10 to 60% of itself, and typically moves a centre by 0.1 eV, or by 0.3 for an early metal's d and 0.7 for a metal's p."}, "notes": ["Our DFT code projects the states on free atoms' orbitals, made orthogonal by Löwdin's method, and our own script averages over energy, so counts and shares are approximate.", "A shell's centre is the mean energy of the middle 80% of its filled states, over all its element's atoms, and its marks are the means around their 10% and 90% points. Its count includes its share of the bonds, so a formally empty shell has one too.", "Energies are from the Fermi level, and states are counted down to −12 eV, or −17 for La 5d, In 5s, In 5p, Ge 4s and Ge 4p. A shell may have gaps between its marks, so its centre is a mean and needn't be a level. Weight in a distant band can pull a mark far out, and the centre too.", "Densities of states are of both spins, and are converged to about 5%, except beside narrow peaks and in dips. Those at the Fermi level are averaged over about 0.1 eV, so beside a steep edge they take in its tail.", "The rest of the states lies in shells that aren't named, such as most elements' outer s, or in no orbital, as between the atoms. Most metals' empty p shells aren't projected on, so their neighbours' counts and shares take in part of that weight.", "The d shell of La is wide enough to take in part of the neighbours' states, so its weight in the filled states and at the Fermi level can be too high.", "The f shell of La is empty in the free atom, so its count is mixed in from other states, and its weight in the filled states and at the Fermi level depends much on the projection.", "These states are calculated without spin–orbit coupling, which would split In 5p and Pt 5d."], "values": {"filled_shells": {"La 5d": {"electrons_per_atom": 1.9, "centre_eV": -2.53, "lower_mark_eV": -6.6, "upper_mark_eV": -0.3}, "La 4f": {"electrons_per_atom": 0.2, "centre_eV": -1.84, "lower_mark_eV": -4.5, "upper_mark_eV": -0.2}, "Pt 5d": {"electrons_per_atom": 9.0, "centre_eV": -3.3, "lower_mark_eV": -4.8, "upper_mark_eV": -1.9}, "In 5s": {"electrons_per_atom": 1.2, "centre_eV": -6.13, "lower_mark_eV": -8.0, "upper_mark_eV": -1.5}, "In 5p": {"electrons_per_atom": 2.1, "centre_eV": -3.08, "lower_mark_eV": -6.1, "upper_mark_eV": -0.4}, "Ge 4s": {"electrons_per_atom": 1.4, "centre_eV": -8.75, "lower_mark_eV": -10.2, "upper_mark_eV": -3.1}, "Ge 4p": {"electrons_per_atom": 2.8, "centre_eV": -3.25, "lower_mark_eV": -6.3, "upper_mark_eV": -0.6}}, "states_at_the_fermi_level_per_eV_per_atom": 0.55, "mean_states_per_eV_per_atom_in_ranges_from_the_fermi_level": {"−1.5 to 0 eV": 0.5, "−0.3 to 0 eV": 0.53, "0 to 0.3 eV": 0.55, "0 to 1.5 eV": 0.51}, "shares_at_the_fermi_level_percent": {"La 5d": 30, "In 5p": 30, "Pt 5d": 19, "Ge 4p": 5, "In 5s": 4, "La 4f": 4, "Ge 4s": 1, "the rest": 8}, "states_at_the_fermi_level_per_eV_per_atom_of_its_element": {"La 5d": 0.82, "La 4f": 0.1, "Pt 5d": 0.26, "In 5s": 0.073, "In 5p": 0.55, "Ge 4s": 0.028, "Ge 4p": 0.29}}, "structure": {"cell": {"a": 4.658, "c": 10.214}, "sites": [["La", "2g", 0, 0.5, 0.2469], ["Pt", "1a", 0, 0, 0], ["Pt", "1b", 0.5, 0.5, 0], ["Pt", "2g", 0, 0.5, 0.6167], ["In", "1c", 0.5, 0.5, 0.5], ["In", "2g", 0, 0.5, 0.8728], ["Ge", "1d", 0, 0, 0.5]], "relaxed_in": "r²SCAN", "starting_structure": "a guess, made by putting other elements into a known structure and scaling its cell"}, "ground_state": {"method": "r²SCAN", "program": "our DFT code", "energy_above_hull_meV_per_atom": 90, "magnetic_order": "none"}, "notes_on_the_results": {"notes": ["Within 1.5 eV of the Fermi level the density of states, per eV and atom and averaged over about 0.1 eV, is highest (0.62) at −0.50 eV. Within 1.5 eV of the Fermi level it is lowest (0.29) at −1.25 eV."]}, "run_times": {"this_property": ["Our DFT code, r²SCAN single point with density of states (10 atoms, 256 k-points, 1,372-point k-mesh for the density of states): 45 s on 16 vCPUs (AMD EPYC)."]}}